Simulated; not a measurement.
{"formula": "Ba3ZnGa2", "space_group": "Cmmm", "property": "Bader charges", "method": {"name": "r²SCAN, with Bader's analysis of the density", "program": "our DFT code", "known_error": "In our tests on over 100 crystals, our DFT code's and VASP's mean charges of an element differed by 0.01 e in the median, and by about 0.3 e at most, in perchlorates, where our DFT code's match a calculation with all the electrons."}, "notes": ["A Bader charge is not an oxidation state: in a salt it's usually smaller, and in an alloy it also counts how the atoms share the space.", "Our own script averages the atoms' charges, and gives any maximum of the density on a bond between two like atoms of a non-metal or metalloid to those atoms.", "Electrons between the atoms, as in an electride, count as an atom's unless the density has a maximum there."], "values": {"mean_charges_e": {"Ba": 1.08, "Zn": -0.94, "Ga": -1.15}, "mean_basin_volumes_Å3": {"Ba": 30.4, "Zn": 35.5, "Ga": 38.3}}, "structure": {"cell": {"a": 5.756, "b": 17.287, "c": 4.085}, "sites": [["Ba", "2a", 0, 0, 0], ["Ba", "4i", 0, 0.3333, 0], ["Zn", "2c", 0.5, 0, 0.5], ["Ga", "4j", 0, 0.1684, 0.5]], "relaxed_in": "r²SCAN", "starting_structure": "a guess, made by putting other elements into a known structure and scaling its cell"}, "ground_state": {"method": "r²SCAN", "program": "our DFT code", "energy_above_hull_meV_per_atom": 103, "magnetic_order": "none"}, "run_times": {"this_property": ["Our DFT code, r²SCAN single point with Bader charges (6 atoms, 432 k-points): 21 s on 4 vCPUs (AMD EPYC)."]}}